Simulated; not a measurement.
{"property": "cleavage", "host": "Bi2O2Se", "host_structure": "anti-ThCr2Si2-type", "plane": "(1 1 0)", "series": ["The cleavage of anti-ThCr2Si2-type Bi2O2Se", "The cleavage of anti-ThCr2Si2-type crystals on (1 1 0)"], "definition": "The work of separation is the energy to part the crystal at a cut, per unit area, and so is the sum of the two new faces' energies. The rigid one moves the two sides apart with no atom relaxed, and the traction is its slope with the opening. The rigid values are those of the cut that is given, which of those that were tried is the weakest rigidly, without spin. The relaxed ones are those of the slab's own cut, which relaxes lower, and to which any reconstruction, or start that names no cut, belongs. The lowest work also counts any wider cell that was searched. Griffith's toughness is the stress intensity at which a sharp mode-I crack on this plane releases the lowest work, by anisotropic elasticity in plane strain. It is given as a range over the directions of the crack's front. It leaves out lattice trapping and plastic flow, so a ductile metal's real toughness is far higher. The z axis is the plane's normal, so a slab's upper face is (1 1 0).", "method": "r²SCAN in VASP 6.6.1 (a patched build), on 30 atoms that are 16.5 Å thick, in a cell of 5.51 × 6.74 Å at 66°, with about 12.5 Å of vacuum once they're apart. The learned potential PET-MAD ranked 6 cuts of the plane's own cell, and searched the lowest for other forms, in 154 relaxations from shakes and bursts of heat. It searched 2 doubled cells likewise, for reconstructions and stepped cuts, in 2081 more. r²SCAN then relaxed the starts that are listed, and every value and structure here is DFT's. No atom was added or removed, and a reconstruction of a longer period would be missed. Forms in which N or O pairs as in a molecule were left out, where there was any other. Proposed forms in which a layer peels off were left out, since in a metastable crystal they begin another phase. So were clean faces on which the search's heat or hard shakes had put an atom on another element's site, or sunk one metal below another, which takes diffusion. The slab's middle, with 7 of its atoms, was held as in the crystal. The rest was relaxed on 8 k-points, and the energy is on 15 k-points, with Gaussian smearing of 0.07 eV and, where its faces differ, a dipole correction. A relaxation had that only if the slab has a gap and its two vacuum levels differ by over 1 eV. The closed cell has the same points in the plane, and its cut was opened by lengthening its third vector. All values are from plane waves to 600 eV and the PAW datasets Bi_d_GW, O_GW_new and Se_GW. Stresses were corrected for the basis's Pulay stress. Moments, parallel on each face, were tried on the atoms that lose bonds, in the rigid cut and in any low slab with a gap under 0.6 eV. A magnetic state is given if it's over 4 meV lower, so where moments are just setting in, a traction can be too high by a few per cent of the peak. PBEsol and r²SCAN+rVV10 repeated the key energies, and the traction at r²SCAN's peak, as single points on its structures, strained to their own lattices, but for r²SCAN+rVV10, which is on r²SCAN's. HSE06 repeated the relaxed work on the unstrained structures and 8 k-points, with r²SCAN's change to the finer mesh added. The other functionals had the starting moments of r²SCAN's magnetic states, and tried no others. Bader's charges are from critic2. Neighbours are listed out to 2.83 Å, or to 1.22 times the nearest one's distance if that is more, and gaps are those on the k-mesh. There is no spin–orbit coupling, zero-point motion or temperature.", "known_errors": "On the cases calculated so far, the main method missed its check against published measurements, most of them taken from abstracts or at second hand: Griffith's toughness was off by 31% (0.18 MPa√m) at the median of 37 measured planes of brittle crystals, and too low in 25, and the order was right in 92% of the pairs whose measurements differ by over 30%. The plane of lowest toughness was one that is seen to cleave most readily in 36 of 47 crystals. In a sample of planes, a finer k-mesh or a thicker slab moved the work by under 1%, but by 3% where a face reconstructs deeply. Single points in a second code, our DFT code, on the same structures gave most works within 2%, and all within about 4%. With dispersion a slab still attracts its images: twice the vacuum raised such functionals' works by up to 0.013 J/m², which is 3% of a layered crystal's. A harder search of the wider cells was then added wherever a wider form competes, except in metallic elements, but such a plane may have a still lower one. The traction is that of the cut of the lowest rigid work, and on the learned potential another cut's peak is over 10% lower in 4% of planes.", "doubts": ["The cut's two faces differ, and charge or a field can pass between them through so thin a slab. The work may then depend on its thickness.", "Some of these results are doubtful; see the notes after them."], "rigid_work_of_separation_J_per_m2": {"r2SCAN": 2.71, "PBEsol": 2.6, "r2SCAN+rVV10": 3.1}, "relaxed_work_of_separation_J_per_m2": {"r2SCAN": 1.468, "PBEsol": 1.711, "r2SCAN+rVV10": 1.922, "HSE06": 1.24}, "relaxed_work_of_separation_in_a_wider_cell_J_per_m2": {"r2SCAN": 1.117, "PBEsol": 1.34, "r2SCAN+rVV10": 1.557, "HSE06": 0.892}, "agreement_on_the_lowest_work": "The methods span 0.665 J/m², or 54% of their mean size.", "peak_traction_GPa": {"r2SCAN": 18.3, "PBEsol": 18.2, "r2SCAN+rVV10": 19.5}, "agreement_on_the_traction": "The methods span 1.3 GPa, or 7% of their mean size.", "opening_at_the_peak_r2SCAN_ang": 0.6, "Griffith_toughness_r2SCAN_MPa_sqrt_m": [0.291, 0.407], "stiffness_along_the_normal_r2SCAN_GPa": 185, "cut": {"bonds_broken_in_the_cell": "4 Bi–O of 2.32 Å, 4 O–O of 2.75 Å, 4 Bi–Se of 3.30 Å, 2 Se–Se of 3.89 Å", "outermost_atoms": "1 O on both faces", "shape": "it shares one atomic plane's atoms between the sides", "bonds_broken_per_nm2": 41.4, "rigid_work_per_broken_bond_r2SCAN_eV": 0.41}, "perfect_crystal_r2SCAN": {"space_group": "I4/mmm (139)", "conventional_cell_to_which_the_indices_refer": {"a_ang": 3.895, "c_ang": 12.293}, "gap_eV": 0.83, "atoms": [{"element": "Bi", "neighbours_ang": "4 O at 2.319", "bader_charge_e": 1.76}, {"element": "Se", "neighbours_ang": "8 Bi at 3.297, 8 O at 3.638, 4 Se at 3.895", "bader_charge_e": -1.05}, {"element": "O", "neighbours_ang": "4 Bi at 2.319, 4 O at 2.754", "bader_charge_e": -1.23}]}, "starts_on_the_coarser_mesh_r2SCAN": [{"start": "the rigid cut", "work_J_per_m2": 1.47, "ended": "as the one given"}, {"start": "the rigid cut", "cut": {"bonds_broken_in_the_cell": "4 Bi–O of 2.32 Å, 4 O–O of 2.75 Å, 4 Bi–Se of 3.30 Å, 2 Se–Se of 3.89 Å", "outermost_atoms": "1 O on both faces", "shape": "it shares one atomic plane's atoms between the sides"}, "work_J_per_m2": 1.81}, {"start": "the rigid cut", "cut": {"bonds_broken_in_the_cell": "4 Bi–O of 2.32 Å, 2 O–O of 2.75 Å, 8 Bi–Se of 3.30 Å, 2 Se–Se of 3.89 Å", "outermost_atoms": "2 O on the upper face and 1 Se on the lower", "shape": "the sides interlock by 1.38 Å"}, "work_J_per_m2": 2.7}, {"start": "the potential's lowest", "cut": {"bonds_broken_in_the_cell": "4 Bi–O of 2.32 Å, 4 O–O of 2.75 Å, 4 Bi–Se of 3.30 Å, 2 Se–Se of 3.89 Å", "outermost_atoms": "1 O on both faces", "shape": "it shares one atomic plane's atoms between the sides"}, "work_J_per_m2": 1.54}, {"start": "the potential's lowest", "cut": {"bonds_broken_in_the_cell": "4 Bi–O of 2.32 Å, 2 O–O of 2.75 Å, 8 Bi–Se of 3.30 Å, 2 Se–Se of 3.89 Å", "outermost_atoms": "2 O on the upper face and 1 Se on the lower", "shape": "the sides interlock by 1.38 Å"}, "work_J_per_m2": 1.76}, {"start": "a shake of the best", "work_J_per_m2": 1.47}, {"start": "the potential's lowest", "cells": 2, "cut": "another, which is stepped", "work_J_per_m2": 1.12, "ended": "before it had converged"}, {"start": "the potential's lowest", "cells": 2, "cut": "another, which is stepped", "work_J_per_m2": 1.24, "ended": "before it had converged"}, {"start": "a shake of the best", "cells": 2, "cut": "another, which is stepped", "work_J_per_m2": 1.12, "ended": "as the one given"}], "relaxed_slab_r2SCAN": {"its_own_cut": {"bonds_broken_in_the_cell": "4 Bi–O of 2.32 Å, 2 O–O of 2.75 Å, 6 Bi–Se of 3.30 Å, 2 Se–Se of 3.89 Å", "outermost_atoms": "1 Bi on the upper face and 1 Bi + 1 Se on the lower", "shape": "it shares one atomic plane's atoms between the sides"}, "slab_gap_eV": 0.56, "ionisation_energy_of_the_highest_filled_level_which_may_be_a_surface_state_eV": {"upper_face": 2.79, "lower_face": 5.61}, "outermost_atoms_of_the_upper_face": [{"element": "Bi", "depth_ang": 0.0, "moved_outwards_ang": -0.41, "moved_sideways_ang": 0.2, "neighbours_ang": "2 O at 2.065, 1 Se at 2.637", "bader_charge_e": 1.4}, {"element": "O", "depth_ang": 0.91, "moved_outwards_ang": 0.06, "moved_sideways_ang": 0.2, "neighbours_ang": "1 Bi at 2.065, 1 Bi at 2.296, 1 Bi at 2.368, 1 O at 2.714, 1 O at 2.751, 1 O at 2.793", "bader_charge_e": -1.19}, {"element": "Se", "depth_ang": 1.99, "moved_outwards_ang": 0.35, "moved_sideways_ang": 0.12, "neighbours_ang": "1 Bi at 2.637", "bader_charge_e": -0.91}, {"element": "Bi", "depth_ang": 2.3, "moved_outwards_ang": 0.04, "moved_sideways_ang": 0.11, "neighbours_ang": "2 O at 2.223, 2 O at 2.368", "bader_charge_e": 1.76}, {"element": "Bi", "depth_ang": 2.43, "moved_outwards_ang": -0.09, "moved_sideways_ang": 0.06, "neighbours_ang": "2 O at 2.217, 2 O at 2.296", "bader_charge_e": 1.77}], "outermost_atoms_of_the_lower_face": [{"element": "Se", "depth_ang": 0.0, "moved_outwards_ang": -0.08, "moved_sideways_ang": 0.05, "neighbours_ang": "1 Bi at 2.843, 2 Bi at 3.061, 1 Bi at 3.105, 2 O at 3.432", "bader_charge_e": -0.9}, {"element": "Bi", "depth_ang": 0.28, "moved_outwards_ang": -0.36, "moved_sideways_ang": 0.56, "neighbours_ang": "2 O at 2.245, 1 Se at 2.743", "bader_charge_e": 1.5}, {"element": "O", "depth_ang": 1.21, "moved_outwards_ang": 0.09, "moved_sideways_ang": 0.26, "neighbours_ang": "2 Bi at 2.179, 1 Bi at 2.245, 1 O at 2.632", "bader_charge_e": -1.18}, {"element": "Bi", "depth_ang": 2.17, "moved_outwards_ang": 0.5, "moved_sideways_ang": 0.07, "neighbours_ang": "2 O at 2.174, 2 O at 2.626", "bader_charge_e": 1.7}, {"element": "Bi", "depth_ang": 2.5, "moved_outwards_ang": 0.18, "moved_sideways_ang": 0.02, "neighbours_ang": "2 O at 2.183, 2 O at 2.411", "bader_charge_e": 1.76}], "structure": {"cell_ang": [[5.508, 0.0, 0.0], [2.754, 6.146, 0.0], [0.0, 0.0, 29.0]], "atoms_ang": ["Bi 2.754 -4.901 6.612", "Bi 5.508 -8.044 8.499", "Se 2.754 -0.062 6.328", "O 1.438 -3.337 7.537", "O 4.070 -3.337 7.537", "Bi 5.508 -4.360 8.823", "Bi 8.262 -8.071 11.626", "Se 5.508 -0.046 9.031", "O 4.153 -3.100 10.369", "O 6.863 -3.100 10.369", "Bi 8.262 -4.292 11.580", "Bi 11.015 -7.960 14.512", "Se 8.262 -0.003 12.063", "O 6.885 -3.073 13.135", "O 9.638 -3.073 13.135", "Bi 11.015 -4.333 14.512", "Bi 13.769 -8.056 17.224", "Se 11.015 0.000 14.512", "O 9.638 -3.073 15.888", "O 12.392 -3.073 15.888", "Bi 13.769 -4.501 16.984", "Bi 16.523 -8.035 19.928", "Se 13.769 0.065 17.501", "O 12.377 -3.113 18.711", "O 15.161 -3.113 18.711", "Bi 16.523 -4.237 20.060", "Bi 19.277 -7.768 22.359", "Se 16.523 0.104 20.365", "O 15.166 -2.886 21.453", "O 17.880 -2.886 21.453"]}}, "slab_in_the_wider_cell_r2SCAN": {"cell": "6.74 × 10.30 Å at 77°", "sort": "a stepped cut, which shares the atoms otherwise between the sides", "slab_gap_eV": 1.32, "ionisation_energy_of_the_highest_filled_level_which_may_be_a_surface_state_eV": 4.86, "outermost_atoms_of_the_upper_face": [{"element": "Se", "depth_ang": 0.0, "neighbours_ang": "1 Bi at 2.877, 1 Bi at 2.924, 1 Bi at 3.004, 1 Bi at 3.350, 1 O at 3.442, 1 O at 3.471", "bader_charge_e": -0.9}, {"element": "Bi", "depth_ang": 0.38, "neighbours_ang": "1 O at 2.103, 1 O at 2.317, 1 Se at 2.689", "bader_charge_e": 1.43}, {"element": "Bi", "depth_ang": 0.44, "neighbours_ang": "1 O at 2.103, 1 O at 2.283, 1 Se at 2.664", "bader_charge_e": 1.42}, {"element": "O", "depth_ang": 1.34, "neighbours_ang": "1 Bi at 2.103, 1 Bi at 2.219, 1 Bi at 2.275, 1 O at 2.662, 2 O at 2.790", "bader_charge_e": -1.17}, {"element": "O", "depth_ang": 1.35, "neighbours_ang": "1 Bi at 2.174, 1 Bi at 2.210, 1 Bi at 2.317, 1 O at 2.662, 1 O at 2.797", "bader_charge_e": -1.2}], "outermost_atoms_of_the_lower_face": [{"element": "Se", "depth_ang": 0.0, "neighbours_ang": "1 Bi at 2.891, 1 Bi at 2.910, 1 Bi at 3.005, 1 Bi at 3.357, 1 O at 3.447, 1 O at 3.479", "bader_charge_e": -0.9}, {"element": "Bi", "depth_ang": 0.39, "neighbours_ang": "1 O at 2.102, 1 O at 2.307, 1 Se at 2.690", "bader_charge_e": 1.43}, {"element": "Bi", "depth_ang": 0.45, "neighbours_ang": "1 O at 2.102, 1 O at 2.299, 1 Se at 2.664", "bader_charge_e": 1.42}, {"element": "O", "depth_ang": 1.35, "neighbours_ang": "1 Bi at 2.102, 1 Bi at 2.228, 1 Bi at 2.269, 1 O at 2.661, 2 O at 2.788", "bader_charge_e": -1.17}, {"element": "O", "depth_ang": 1.35, "neighbours_ang": "1 Bi at 2.170, 1 Bi at 2.222, 1 Bi at 2.307, 1 O at 2.661, 1 O at 2.797", "bader_charge_e": -1.2}], "structure": {"cell_ang": [[2.754, 6.146, 0.0], [-8.262, 6.146, 0.0], [0.0, 0.0, 29.0]], "atoms_ang": ["Bi 2.531 -4.814 6.652", "Bi 5.483 -8.200 8.896", "Se 2.765 -0.029 6.257", "Bi 8.495 -4.813 6.704", "Bi 11.066 -8.055 8.601", "Se 10.984 -0.125 8.918", "O 1.399 -3.323 7.609", "O 4.060 -3.377 7.612", "O 6.984 -3.383 7.683", "O 9.622 -3.320 7.662", "Bi 5.498 -4.316 9.021", "Bi 8.307 -7.996 11.766", "Se 5.530 -0.113 8.907", "Bi 11.036 -4.361 9.082", "Bi 13.748 -7.982 11.779", "Se 13.738 -0.020 11.786", "O 4.172 -3.075 10.390", "O 6.876 -3.076 10.380", "O 9.613 -3.093 10.368", "O 12.367 -3.093 10.382", "Bi 8.259 -4.355 11.810", "Bi 11.016 -7.962 14.512", "Se 8.265 0.001 11.781", "Bi 13.797 -4.293 11.702", "Bi 16.523 -7.962 14.512", "Se 16.523 -0.001 14.512", "O 6.885 -3.075 13.135", "O 9.639 -3.075 13.135", "O 12.393 -3.075 13.135", "O 15.147 -3.075 13.135", "Bi 11.016 -4.334 14.512", "Bi 13.784 -7.930 17.212", "Se 11.016 -0.001 14.512", "Bi 16.523 -4.334 14.512", "Bi 19.262 -7.998 17.315", "Se 19.260 -0.006 17.241", "O 9.639 -3.075 15.889", "O 12.393 -3.075 15.889", "O 15.147 -3.075 15.889", "O 17.900 -3.075 15.889", "Bi 13.737 -4.293 17.261", "Bi 16.546 -7.973 20.001", "Se 13.791 0.016 17.240", "Bi 19.302 -4.305 17.250", "Bi 22.015 -7.925 19.939", "Se 22.000 0.112 20.116", "O 12.416 -3.053 18.640", "O 15.171 -3.050 18.661", "O 17.909 -3.068 18.643", "O 20.611 -3.064 18.629", "Bi 16.548 -4.083 20.132", "Bi 19.507 -7.471 22.374", "Se 16.544 0.137 20.107", "Bi 21.991 -4.230 20.420", "Bi 24.566 -7.476 22.317", "Se 24.769 0.030 22.758", "O 15.165 -2.820 21.369", "O 17.800 -2.755 21.345", "O 20.725 -2.765 21.407", "O 23.386 -2.821 21.416"]}}, "notes_on_the_results": {"doubts": ["The narrow slab's relaxation reaches its held middle, whose bonds changed by up to 9.9% and whose forces reach 2.4 eV/Å. So a thicker slab may give a lower work.", "A relaxation ended before it had converged."]}, "run_times": ["r²SCAN relaxation of the crystal, in VASP (5 atoms): 398 s on 16 vCPUs (AMD EPYC).", "a search of cuts and their faces on the learned potential PET-MAD (30 atoms): 328 s on 16 vCPUs (AMD EPYC).", "r²SCAN relaxation of a slab, in VASP, 9 runs (30 atoms): 3,141 to 6,204 s each on 16 vCPUs (AMD EPYC, Intel Xeon).", "r²SCAN trial of moments, in VASP, 2 runs (30 atoms): 1,081 to 1,304 s each on 16 vCPUs (AMD EPYC).", "r²SCAN relaxation of a slab, from a shake, in VASP (30 atoms): 6,214 s on 16 vCPUs (AMD EPYC).", "r²SCAN single point of a slab, in VASP, 7 runs (30 atoms): 418 to 2,798 s each on 16 vCPUs (AMD EPYC, Intel Xeon).", "r²SCAN single point of the closed cell, in VASP, 2 runs (30 atoms): 173 to 313 s each on 16 vCPUs (AMD EPYC).", "r²SCAN single point of a partly opened cut, in VASP, 10 runs (30 atoms): 241 to 542 s each on 16 vCPUs (AMD EPYC, Intel Xeon).", "PBEsol relaxation of the crystal, in VASP (5 atoms): 59 s on 16 vCPUs (Intel Xeon).", "PBEsol single point of the closed cell, in VASP (30 atoms): 191 s on 16 vCPUs (AMD EPYC).", "PBEsol single point of a slab, in VASP, 2 runs (30 atoms): 444 to 823 s each on 16 vCPUs (AMD EPYC).", "PBEsol single point of a partly opened cut, in VASP (30 atoms): 411 s on 16 vCPUs (Intel Xeon).", "r²SCAN+rVV10 single point of the closed cell, in VASP (30 atoms): 282 s on 16 vCPUs (AMD EPYC).", "r²SCAN+rVV10 single point of a slab, in VASP, 2 runs (30 atoms): 876 to 1,456 s each on 16 vCPUs (AMD EPYC, Intel Xeon).", "r²SCAN+rVV10 single point of a partly opened cut, in VASP (30 atoms): 410 s on 16 vCPUs (Intel Xeon).", "HSE06 single point of the closed cell, in VASP (30 atoms): 3,368 s on 32 vCPUs (AMD EPYC).", "HSE06 single point of a slab, in VASP, 3 runs (30 to 60 atoms): 5,148 to 19,337 s each on 32 vCPUs (AMD EPYC, Intel Xeon).", "a search of faces in a wider cell on the learned potential PET-MAD, 4 runs (60 atoms): 1,336 to 5,798 s each on 16 vCPUs (AMD EPYC).", "r²SCAN relaxation of a slab, in VASP, 10 runs (60 atoms): 2,894 to 7,150 s each on 32 vCPUs (AMD EPYC, Intel Xeon).", "r²SCAN relaxation of a slab, from a shake, in VASP (60 atoms): 6,665 s on 32 vCPUs (Intel Xeon).", "r²SCAN single point of a slab, in VASP, 4 runs (60 atoms): 808 to 3,829 s each on 32 vCPUs (AMD EPYC).", "PBEsol single point of a slab, in VASP, 2 runs (60 atoms): 1,568 to 2,387 s each on 32 vCPUs (AMD EPYC).", "r²SCAN+rVV10 single point of a slab, in VASP, 2 runs (60 atoms): 2,831 to 3,568 s each on 32 vCPUs (AMD EPYC).", "r²SCAN phonons and stiffness of the unstrained crystal, in VASP (20 atoms): 1,298 s on 32 vCPUs (AMD EPYC)."]}